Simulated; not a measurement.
{"material": "Pnma MoO₃(100) on R-3m LaCuO₂(01-12)", "family": "junctions of semiconductors and insulators", "design": {"substrate": "LaCuO2", "film": "MoO3", "fit": 1}, "method": "One abrupt interface between two stoichiometric slabs in vacuum, at 0 K, with the film strained to the substrate. Indices are on the axes of each space group's standard setting. Each crystal was relaxed beforehand in r²SCAN+rVV10 in VASP. The learned potential PET-MAD ranked its faces and endings, and with D3 chose the arrangement, and but for magnetic metals and some other magnets set the film's thinning and inner displacements and each slab's far face, which DFT holds as they are. r²SCAN+rVV10 in our DFT code (PAW, 480 eV, dipole correction) relaxed up to 6 Å on each side of the interface, and the same atoms of each slab alone, for up to three pairs of endings. The values are those of the pair with the highest work of separation less the cost of its two cuts, which is the potential's less what the bare slabs gain in DFT. Band edges are those of the unstrained bulk crystals in HSE06, plus any spin–orbit shift from r²SCAN in VASP, lined up by the atoms' potentials in each slab's middle, and followed to the interface along any field there.", "check_against_measurements": {"summary": "The valence offsets were compared with published measurements on 103 pairs, whatever face was measured, and the conduction offsets on 40, many of them derived from measured gaps. They were 0.91 and 0.93 eV off (root mean square). Half of the valence offsets were within 0.38 eV, but 19 missed by over 1 eV, and the worst by 3.9 eV. Sorted afterwards, those with a face that is said to be made neutral by a partly filled plane, or with a warning of a field, did no better than predicting no change, and those with a gap of over 6 eV were about 1.2 eV off. The work and the dipole are unchecked. About a fifth of the library was added after this comparison: most of its magnets, ordered alloys and semimetals, every crystal of over 24 atoms, and those with Pr, Nd or a noble gas.", "properties": {"valence offset": {"bar": "missed, with a mean error in a change of 0.92 eV, against a bar of 0.35 and 1.76 for predicting no change", "least_change_taken_as_resolved": "0.95 eV"}, "conduction offset": {"bar": "missed, with a mean error in a change of 0.70 eV, against a bar of 0.35 and 1.42 for predicting no change", "least_change_taken_as_resolved": "0.95 eV"}}}, "known_limit": "Our DFT code often warns that a k-mesh, which is shifted off Γ, lacks the crystal's symmetry. For 107 bulk crystals with that warning, the HSE06 gaps were within 0.1 eV of VASP's. Its effect on the slabs is untested.", "warnings": ["Nothing tests how far the two crystals would react in time, or whether this interface could be grown. Other faces, endings or oxygen contents can give very different values."], "caution": "Some of these results are doubtful; see the notes after them.", "substrate": {"formula": "LaCuO2", "space_group": "R-3m", "lattice_lengths_A": [3.832, 3.832, 16.906], "face": "(01-12)", "cells_in_the_ending": 1, "outer_planes_before_relaxing": "O, LaCu at 0.7 Å, O at 1.3 Å", "on_the_relaxed_bare_face": "each element's outermost atom lies at a depth of 0.0 Å for O, 0.5 Å for La and 0.6 Å for Cu", "hse06_gap_eV": 3.82, "r2scan_rvv10_gap_without_spin_orbit_coupling_eV": 2.72, "spin_orbit_coupling_included": true, "bare_ionisation_energy_eV": 5.32, "bare_electron_affinity_eV": 1.51}, "film": {"formula": "MoO3", "space_group": "Pnma", "lattice_lengths_A": [13.616, 3.687, 3.901], "face": "(100)", "cells_in_the_ending": 1, "outer_planes_before_relaxing": "O, MoO at 1.8 Å, O at 2.2 Å", "on_the_relaxed_bare_face": "each element's outermost atom lies at a depth of 0.0 Å for O and 1.6 Å for Mo", "note": "The lattice lengths are the unstrained crystal's, and the bare levels the strained film's.", "hse06_gap_eV": 3.2, "r2scan_rvv10_gap_without_spin_orbit_coupling_eV": 2.25, "spin_orbit_coupling_included": true, "bare_ionisation_energy_eV": 9.58, "bare_electron_affinity_eV": 6.38}, "fit": "3 cells of MoO₃(100) on 2 of LaCuO₂(01-12), with [010] along [2-1-10], in 46.4 Å² and 120 atoms; the film is strained by +3.9% and +3.5% in the plane and −3.6% along its normal", "values": {"valence_offset_eV": -2.3, "conduction_offset_eV": -2.92, "work_of_separation_J_per_m2": 0.58, "shortest_distance_across_A": 2.53, "interface_dipole_eV": 1.95, "alignment": "staggered (type II), with the lower conduction edge in MoO₃ and the higher valence edge in LaCuO₂"}, "standard_errors": {"valence_offset_eV": 0.2, "conduction_offset_eV": 0.2, "interface_dipole_eV": 0.2}, "definitions": {"valence_offset_eV": "The film's valence edge less the substrate's.", "conduction_offset_eV": "The film's conduction edge less the substrate's.", "work_of_separation_J_per_m2": "The energy to part the interface into two relaxed slabs, with the film still strained.", "shortest_distance_across_A": "The shortest distance between an atom of the substrate and one of the film.", "interface_dipole_eV": "How far joining raises the film's levels against the substrate's, from where a common vacuum level puts them.", "standard_errors": "Rough allowances for tied endings, a field in a slab, charge in r²SCAN's bands or a semimetal's gap on the k-mesh. They aren't statistical, and leave out the method's own error."}, "search": ["the learned potential PET-MAD, with D3's dispersion, relaxed 32 placings, and has a work of separation of 0.94 J/m² for this one", "LaCuO₂ ends, before relaxing and in one cell of its face, in O, LaCu at 0.7 Å, O at 1.3 Å", "MoO₃ ends, before relaxing and in one cell of its face, in O, MoO at 1.8 Å, O at 2.2 Å"], "other_endings": [], "bonding": "shortest distance across 2.53 Å (O–La, the film's atom first); contacts within 1.17 times their covalent radii and 0.7 Å of both atoms' shortest: O–La 6.5 per nm² at 2.53–3.15 Å", "structure": {"cell_A": [[3.832, 0.0, 0.0], [0.0, 12.108, 0.0], [0.0, 0.0, 50.4]], "symbols": "O La Cu O O La Cu O O La Cu O O La Cu O O La Cu O O La Cu O O La Cu O O La Cu O O La Cu O O La Cu O O La Cu O O La Cu O O Mo O O O O Mo O O Mo O O O O Mo O O Mo O O O O Mo O O Mo O O O O Mo O O Mo O O O O Mo O O Mo O O O O Mo O O Mo O O O O Mo O O Mo O O O O Mo O O Mo O O O O Mo O", "substrate_atoms": 48, "positions_from_the_learned_potential_A": [[0.0, 4.65, 6.57], [1.92, 5.85, 7.06], [0.01, 2.96, 7.15], [0.01, 1.24, 7.65], [1.92, 5.86, 9.41], [0.0, 1.18, 10.05], [1.92, 4.19, 10.08], [1.92, 2.51, 10.72], [0.0, 1.06, 12.49], [1.92, 2.42, 13.14], [0.0, 5.44, 13.14], [3.83, 3.77, 13.8], [1.92, 2.28, 15.57], [0.0, 3.63, 16.23], [1.92, 0.6, 16.23], [1.92, 4.98, 16.89], [0.0, 3.47, 18.61], [1.91, 4.84, 19.37], [0.0, 1.8, 19.27], [3.83, 0.11, 19.89], [1.91, 4.65, 21.71], [3.83, 0.09, 22.37], [1.92, 2.94, 22.19], [1.91, 1.28, 22.77], [0.0, 10.7, 6.57], [1.92, 11.9, 7.06], [0.01, 9.02, 7.15], [0.01, 7.3, 7.65], [1.92, 11.91, 9.41], [0.0, 7.24, 10.05], [1.92, 10.24, 10.08], [1.92, 8.56, 10.72], [0.0, 7.12, 12.49], [1.92, 8.47, 13.14], [0.0, 11.5, 13.14], [3.83, 9.82, 13.8], [1.92, 8.33, 15.57], [0.0, 9.68, 16.23], [1.92, 6.66, 16.23], [1.92, 11.03, 16.89], [0.0, 9.49, 18.6], [1.91, 10.86, 19.34], [0.0, 7.84, 19.32], [3.83, 6.16, 19.96], [1.92, 10.76, 21.67], [3.83, 6.05, 22.46], [1.92, 9.01, 22.02], [1.91, 7.3, 22.4], [1.91, 3.27, 43.83], [1.91, 3.02, 42.18], [1.91, 1.29, 42.03], [3.82, 3.32, 41.7], [1.91, 11.5, 39.94], [3.82, 1.42, 39.64], [3.83, 11.81, 39.48], [3.83, 11.57, 37.82], [1.91, 1.48, 37.27], [1.91, 1.71, 35.61], [1.91, 11.5, 35.45], [3.83, 1.4, 35.14], [1.91, 1.31, 33.39], [3.83, 3.33, 33.09], [3.83, 1.01, 32.92], [3.83, 1.23, 31.25], [1.91, 3.25, 30.72], [1.9, 3.03, 29.07], [1.91, 1.3, 28.87], [3.83, 3.3, 28.54], [1.91, 11.52, 26.82], [3.83, 1.4, 26.32], [0.01, 11.79, 26.39], [3.83, 11.33, 24.75], [1.91, 11.34, 43.83], [1.91, 11.09, 42.18], [1.91, 9.36, 42.03], [3.82, 11.39, 41.7], [1.91, 7.47, 39.94], [3.82, 9.49, 39.64], [3.83, 7.77, 39.48], [3.83, 7.54, 37.82], [1.91, 9.56, 37.27], [1.91, 9.78, 35.61], [1.91, 7.46, 35.45], [3.83, 9.48, 35.14], [1.91, 9.39, 33.39], [3.83, 11.4, 33.09], [3.83, 9.08, 32.92], [3.83, 9.31, 31.25], [1.91, 11.32, 30.72], [1.91, 11.1, 29.07], [1.91, 9.38, 28.88], [3.83, 11.42, 28.52], [1.91, 7.46, 26.86], [3.83, 9.48, 26.55], [3.83, 7.77, 26.44], [3.83, 7.42, 24.77], [1.91, 7.31, 43.83], [1.91, 7.05, 42.18], [1.91, 5.33, 42.03], [3.82, 7.36, 41.7], [1.91, 3.43, 39.94], [3.82, 5.46, 39.64], [3.83, 3.74, 39.48], [3.83, 3.5, 37.82], [1.91, 5.52, 37.27], [1.91, 5.75, 35.61], [1.91, 3.43, 35.45], [3.83, 5.44, 35.14], [1.91, 5.35, 33.39], [3.83, 7.36, 33.09], [3.83, 5.04, 32.92], [3.83, 5.27, 31.25], [1.91, 7.29, 30.72], [1.91, 7.04, 29.07], [1.91, 5.31, 28.88], [3.82, 7.35, 28.57], [1.91, 3.44, 26.67], [3.82, 5.48, 26.59], [3.77, 3.8, 26.25], [3.81, 3.8, 24.55]], "relaxed_positions_A": [[0.0, 4.65, 6.57], [1.92, 5.85, 7.06], [0.01, 2.96, 7.15], [0.01, 1.24, 7.65], [1.92, 5.86, 9.41], [0.0, 1.18, 10.05], [1.92, 4.19, 10.08], [1.92, 2.51, 10.72], [0.0, 1.06, 12.49], [1.92, 2.42, 13.14], [0.0, 5.44, 13.14], [3.83, 3.77, 13.8], [1.92, 2.28, 15.57], [0.0, 3.63, 16.23], [1.92, 0.6, 16.23], [1.92, 4.98, 16.89], [-0.0, 3.5, 18.67], [1.92, 4.86, 19.35], [-0.0, 1.82, 19.3], [3.83, 0.14, 19.92], [1.91, 4.64, 21.77], [3.83, 0.09, 22.34], [1.91, 2.96, 22.31], [1.92, 1.29, 22.86], [0.0, 10.7, 6.57], [1.92, 11.9, 7.06], [0.01, 9.02, 7.15], [0.01, 7.3, 7.65], [1.92, 11.91, 9.41], [0.0, 7.24, 10.05], [1.92, 10.24, 10.08], [1.92, 8.56, 10.72], [0.0, 7.12, 12.49], [1.92, 8.47, 13.14], [0.0, 11.5, 13.14], [3.83, 9.82, 13.8], [1.92, 8.33, 15.57], [0.0, 9.68, 16.23], [1.92, 6.66, 16.23], [1.92, 11.03, 16.89], [-0.0, 9.5, 18.66], [1.92, 10.88, 19.31], [-0.0, 7.86, 19.37], [3.83, 6.19, 20.05], [1.92, 10.75, 21.71], [3.83, 6.04, 22.47], [1.91, 9.03, 22.13], [1.91, 7.33, 22.55], [1.9, 3.3, 43.81], [1.91, 3.04, 42.16], [1.91, 1.32, 42.01], [3.82, 3.35, 41.69], [1.91, 11.53, 39.93], [3.82, 1.45, 39.63], [3.83, 11.84, 39.46], [3.83, 11.6, 37.81], [1.91, 1.51, 37.26], [1.91, 1.74, 35.6], [1.91, 11.53, 35.43], [3.83, 1.43, 35.13], [1.91, 1.34, 33.37], [3.83, 3.35, 33.08], [3.83, 1.03, 32.9], [3.82, 1.26, 31.24], [1.91, 3.28, 30.7], [1.91, 3.04, 29.05], [1.91, 1.31, 28.88], [3.83, 3.31, 28.56], [1.91, 11.61, 26.86], [3.83, 1.48, 26.39], [-0.01, 11.84, 26.41], [3.83, 11.44, 24.76], [1.9, 11.37, 43.81], [1.91, 11.11, 42.16], [1.91, 9.39, 42.01], [3.82, 11.42, 41.69], [1.91, 7.49, 39.93], [3.82, 9.52, 39.63], [3.83, 7.8, 39.46], [3.83, 7.56, 37.81], [1.91, 9.58, 37.26], [1.91, 9.81, 35.6], [1.91, 7.49, 35.43], [3.83, 9.5, 35.13], [1.91, 9.41, 33.37], [3.83, 11.43, 33.08], [3.83, 9.11, 32.9], [3.82, 9.33, 31.24], [1.91, 11.35, 30.7], [1.91, 11.12, 29.05], [1.91, 9.4, 28.89], [3.83, 11.41, 28.55], [1.91, 7.52, 26.89], [3.83, 9.5, 26.53], [3.83, 7.76, 26.44], [3.83, 7.43, 24.77], [1.9, 7.33, 43.81], [1.91, 7.08, 42.16], [1.91, 5.35, 42.01], [3.82, 7.38, 41.69], [1.91, 3.46, 39.93], [3.82, 5.48, 39.63], [3.83, 3.76, 39.46], [3.83, 3.53, 37.81], [1.91, 5.55, 37.26], [1.91, 5.77, 35.6], [1.91, 3.45, 35.43], [3.83, 5.47, 35.13], [1.91, 5.38, 33.37], [3.83, 7.39, 33.08], [3.83, 5.07, 32.9], [3.82, 5.3, 31.24], [1.91, 7.31, 30.7], [1.91, 7.05, 29.06], [1.91, 5.33, 28.9], [3.83, 7.36, 28.59], [1.91, 3.49, 26.79], [3.82, 5.48, 26.62], [3.83, 3.76, 26.32], [3.83, 3.74, 24.62]], "largest_force_eV_per_A": 0.029}, "notes_on_the_results": {"warnings": ["In r²SCAN's narrower gaps the two crystals' bands overlap, so charge that passes between them may make the offsets too small."]}, "run_times": ["structure search with the learned potential PET-MAD and D3 (120 atoms): 285 s on 16 vCPUs (AMD EPYC).", "r²SCAN+rVV10 potentials and edges of a bulk crystal in our DFT code, 2 runs (4 to 16 atoms): 6 to 9 s each on 16 vCPUs (AMD EPYC, Intel Xeon).", "HSE06 band edges of a bulk crystal in our DFT code, 2 runs (4 to 16 atoms): 7 to 13 s each on 16 vCPUs (AMD EPYC, Intel Xeon).", "r²SCAN+rVV10 relaxation of a slab in our DFT code, 3 runs (48 to 120 atoms): 53 to 731 s each on 16 vCPUs (AMD EPYC).", "r²SCAN+rVV10 single point of a slab in our DFT code, 3 runs (48 to 120 atoms): 25 to 317 s each on 16 vCPUs (AMD EPYC, Intel Xeon)."]}